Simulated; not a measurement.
{"formula": "Ti2CuAs3", "space_group": "P-4m2", "property": "orbital make-up of the electronic states", "method": {"name": "r²SCAN, with Löwdin's projections of the states", "program": "our DFT code", "known_error": "In our tests on 61 crystals, our DFT code and VASP agreed within 0.05 eV on a centre and 1 point on a share nine times in ten, but another choice of orbitals often changes a share by 10 to 60% of itself, and typically moves a centre by 0.1 eV, or by 0.3 for an early metal's d and 0.7 for a metal's p."}, "notes": ["Our DFT code projects the states on free atoms' orbitals, made orthogonal by Löwdin's method, and our own script averages over energy, so counts and shares are approximate.", "A shell's centre is the mean energy of the middle 80% of its filled states, over all its element's atoms, and its marks are the means around their 10% and 90% points. Its count includes its share of the bonds, so a formally empty shell has one too.", "Energies are from the Fermi level, and states are counted down to −12 eV, or −17 for Ti 3d, As 4s and As 4p. A shell may have gaps between its marks, so its centre is a mean and needn't be a level. Weight in a distant band can pull a mark far out, and the centre too.", "Densities of states are of both spins, and are converged to about 5%, except beside narrow peaks and in dips. Those at the Fermi level are averaged over about 0.1 eV, so beside a steep edge they take in its tail.", "The rest of the states lies in shells that aren't named, such as most elements' outer s, or in no orbital, as between the atoms. Most metals' empty p shells aren't projected on, so their neighbours' counts and shares take in part of that weight."], "structure": {"cell": {"a": 3.534, "c": 7.728}, "sites": [["Ti", "2g", 0, 0.5, 0.2734], ["Cu", "1a", 0, 0, 0], ["As", "1b", 0.5, 0.5, 0], ["As", "2g", 0, 0.5, 0.6288]], "relaxed_in": "r²SCAN", "starting_structure": "a guess, made by putting other elements into a known structure and scaling its cell"}, "values": {"filled_shells": {"Ti 3d": {"electrons_per_atom": 2.9, "centre_eV": -2.08, "lower_mark_eV": -6.3, "upper_mark_eV": -0.4}, "Cu 3d": {"electrons_per_atom": 9.7, "centre_eV": -3.31, "lower_mark_eV": -4.5, "upper_mark_eV": -2.0}, "As 4s": {"electrons_per_atom": 1.7, "centre_eV": -11.12, "lower_mark_eV": -12.5, "upper_mark_eV": -7.1}, "As 4p": {"electrons_per_atom": 3.7, "centre_eV": -3.26, "lower_mark_eV": -5.9, "upper_mark_eV": -1.0}}, "states_at_the_fermi_level_per_eV_per_atom": 0.52, "mean_states_per_eV_per_atom_in_ranges_from_the_fermi_level": {"−1.5 to 0 eV": 0.58, "−0.3 to 0 eV": 0.45, "0 to 0.3 eV": 0.54, "0 to 1.5 eV": 0.52}, "shares_at_the_fermi_level_percent": {"Ti 3d": 65, "As 4p": 19, "Cu 3d": 5, "As 4s": 1, "the rest": 10}, "states_at_the_fermi_level_per_eV_per_atom_of_its_element": {"Ti 3d": 1.01, "Cu 3d": 0.15, "As 4s": 0.006, "As 4p": 0.2}}, "ground_state": {"method": "r²SCAN", "program": "our DFT code", "energy_above_hull_meV_per_atom": 100, "magnetic_order": "none"}, "notes_on_the_results": {"notes": ["Within 1.5 eV of the Fermi level the density of states, per eV and atom and averaged over about 0.1 eV, is highest (0.92) at −1.35 eV. Within 1.5 eV of the Fermi level it is lowest (0.31) at +1.40 eV."]}, "run_times": {"this_property": ["Our DFT code, r²SCAN single point with density of states (6 atoms, 500 k-points, 3,249-point k-mesh for the density of states): 53 s on 4 vCPUs (AMD EPYC)."]}}